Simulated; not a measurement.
{"fragment": "Mo", "formula": "Mo", "covered_by": "Si*, about 20.7 a nm²", "face": "Mo₃Si(110)", "about": "Part of a network of reactions for the thermal atomic layer deposition of Mo3Si on itself. The slab was cut from the crystal at rev-vdW-DF2's lattice (a = 4.891 Å), and is 6.7 Å thick, with its lowest 44% of atoms held and Si outermost. In rev-vdW-DF2 it had the lowest surface energy of 15 endings of 5 low-index faces that aren't polar, each in its smallest cell, at chemical potentials midway between those of the film's equilibria with its two neighbouring solids. In rev-vdW-DF2's tests of this slab with Cl, CO and an adatom, a finer k-mesh than the energies' moved an energy of adsorption by up to 0.008 eV (0.5%), a wider cell (where the site was the same) by 0.005 eV (0.3%), and more held layers by 0.05 eV (3.1%), where the percentages are of those energies' mean size.", "method": "Plane-wave PAW DFT. rev-vdW-DF2 made the structures and vibrations, from starts that learned potentials proposed, and r²SCAN+rVV10, optB88-vdW and RPBE are single points on those structures. optB88-vdW is close kin to rev-vdW-DF2, so their agreement shows little. RPBE has no dispersion, so it binds large fragments too weakly, to the slab and to each other. A star marks what is adsorbed. Energies are electronic, with no zero-point energy unless they say so. PET-MAD ran with D3 dispersion.", "no_result": "In DFT no start left it on the surface with the layer and the slab whole, and with no bond to a spectator that would count here as another species. That doesn't show that it can't bind.", "run_times": ["a search for a fragment's layers with the learned potential PET-MAD (104 atoms): 2,033 s on 16 vCPUs (AMD EPYC).", "anneals by molecular dynamics, and relaxations with a learned potential, and not DFT (100 atoms): 120 s on one shared H100.", "relaxations with a learned potential, and not DFT, 2 runs (100 to 101 atoms): 1 to 8 s each on one shared H100.", "rev-vdW-DF2 relaxation of a slab, 7 runs (100 to 101 atoms): 78 to 561 s each on 16 vCPUs (AMD EPYC, Intel Xeon).", "rev-vdW-DF2 single point on a slab, with a search for lower electronic states, 2 runs (100 atoms): 49 to 328 s each on 16 vCPUs (AMD EPYC, Intel Xeon).", "a search for a fragment's poses with the learned potential PET-MAD (101 atoms): 303 s on 16 vCPUs (Intel Xeon).", "r²SCAN+rVV10 single point on a slab, with a search for lower electronic states (100 atoms): 200 s on 16 vCPUs (AMD EPYC).", "optB88-vdW single point on a slab, with a search for lower electronic states (100 atoms): 86 s on 16 vCPUs (AMD EPYC).", "RPBE single point on a slab, with a search for lower electronic states (100 atoms): 56 s on 16 vCPUs (AMD EPYC)."]}